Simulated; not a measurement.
{"formula": "MnRh3Al2", "space_group": "P-3m1", "property": "Bader charges", "method": {"name": "r²SCAN, with Bader's analysis of the density", "program": "our DFT code", "known_error": "In our tests on over 100 crystals, our DFT code's and VASP's mean charges of an element differed by 0.01 e in the median, and by about 0.3 e at most, in perchlorates, where our DFT code's match a calculation with all the electrons."}, "notes": ["A Bader charge is not an oxidation state: in a salt it's usually smaller, and in an alloy it also counts how the atoms share the space.", "Our own script averages the atoms' charges, and gives any maximum of the density on a bond between two like atoms of a non-metal or metalloid to those atoms.", "Electrons between the atoms, as in an electride, count as an atom's unless the density has a maximum there.", "The remaining notes are on the crystal's structure and ground state.", "r²SCAN can give a metal moments that are too large, or that the real one lacks, and can choose the wrong order."], "values": {"mean_charges_e": {"Mn": 0.85, "Rh": -1.61, "Al": 2.0}, "mean_basin_volumes_Å3": {"Mn": 9.9, "Rh": 20.0, "Al": 5.4}}, "structure": {"cell": {"a": 4.234, "c": 5.205}, "sites": [["Mn", "1a", 0, 0, 0], ["Rh", "1b", 0, 0, 0.5], ["Rh", "2d", "1/3", "2/3", 0.1744], ["Al", "2d", "1/3", "2/3", 0.6727]], "relaxed_in": "r²SCAN", "starting_structure": "a guess, made by putting other elements into another crystal's structure, and relaxing or resizing it with learned potentials"}, "ground_state": {"method": "r²SCAN", "program": "our DFT code", "energy_above_hull_meV_per_atom": 0, "magnetic_order": "ferromagnetic"}, "run_times": {"this_property": ["Our DFT code, r²SCAN single point with Bader charges (6 atoms, 1,152 k-points, spin-polarised): 42 s on 4 vCPUs (AMD EPYC)."]}}